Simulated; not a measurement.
{"series": "incorporation of an adatom, as the face changes (dopant: Mg; its sublattice: cation sites; crystal: GaN; cover: none)", "what_changes": "the face", "about": "These values are gathered from the members' own records, and the series may have further members that aren't given here. A pair of members is compared in the methods that have both. The methods disagree on it if two put it in opposite orders, each by more than any stated margin, and it's otherwise too close to tell if one is within that margin. Signs are counted likewise. A percentage is null where the mean size is within the margin. Agreement between methods doesn't show that they're right.", "quantities": [{"quantity": "the incorporation energy, in eV", "methods_and_checks": ["Plane-wave PAW DFT on slabs in the DFT code, with no zero-point terms. A learned potential proposed the structures, r²SCAN+rVV10 converged them, and any other method is a single point on those. This sort of energy hasn't been checked against measurements. RPBE has no dispersion term, so can put a state that dispersion binds, as it does a large adsorbed molecule, far too high. The methods' agreement is therefore also counted without it."], "members": [{"member": "(10-10)", "r²SCAN+rVV10": -0.97, "HSE06-D3(BJ)": -1.05, "rev-vdW-DF2": -0.99, "RPBE": -1.04, "ωB97M-V": -1.12}, {"member": "(11-20)", "r²SCAN+rVV10": -0.78, "HSE06-D3(BJ)": -0.74, "rev-vdW-DF2": -0.8, "RPBE": -0.87, "ωB97M-V": -0.83}], "agreement": {"margin": 0.03, "all methods but RPBE": {"on_each_member's_sign": {"agree": 2, "disagree": 0}, "on_each_pair's_order": {"agree": 1, "disagree": 0}}, "all methods": {"on_each_member's_sign": {"agree": 2, "disagree": 0}, "on_each_pair's_order": {"agree": 1, "disagree": 0}}, "HSE06-D3(BJ) against r²SCAN+rVV10": {"on_each_member's_sign": {"agree": 2, "disagree": 0}, "on_each_pair's_order": {"agree": 1, "disagree": 0}, "mean_difference": -0.02, "mean_absolute_difference_as_percent_of_the_mean_size": 6.9, "mean_absolute_difference_in_changes_between_members_as_percent_of_their_mean_size": 63.2}, "rev-vdW-DF2 against r²SCAN+rVV10": {"on_each_member's_sign": {"agree": 2, "disagree": 0}, "on_each_pair's_order": {"agree": 1, "disagree": 0}, "mean_difference": -0.02, "mean_absolute_difference_as_percent_of_the_mean_size": 2.3, "mean_absolute_difference_in_changes_between_members_as_percent_of_their_mean_size": 0.0}, "ωB97M-V against r²SCAN+rVV10": {"on_each_member's_sign": {"agree": 2, "disagree": 0}, "on_each_pair's_order": {"agree": 1, "disagree": 0}, "mean_difference": -0.1, "mean_absolute_difference_as_percent_of_the_mean_size": 11.4, "mean_absolute_difference_in_changes_between_members_as_percent_of_their_mean_size": 52.6}, "RPBE against r²SCAN+rVV10": {"on_each_member's_sign": {"agree": 2, "disagree": 0}, "on_each_pair's_order": {"agree": 1, "disagree": 0}, "mean_difference": -0.08, "mean_absolute_difference_as_percent_of_the_mean_size": 9.1, "mean_absolute_difference_in_changes_between_members_as_percent_of_their_mean_size": 10.5}}}]}